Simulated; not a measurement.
{"formula": "Au4Zn", "space_group": "I4/m", "property": "Bader charges", "method": {"name": "r²SCAN, with Bader's analysis of the density", "program": "our DFT code", "known_error": "In our tests on over 100 crystals, our DFT code's and VASP's mean charges of an element differed by 0.01 e in the median, and by about 0.3 e at most, in perchlorates, where our DFT code's match a calculation with all the electrons."}, "notes": ["A Bader charge is not an oxidation state: in a salt it's usually smaller, and in an alloy it also counts how the atoms share the space.", "Our own script averages the atoms' charges, and gives any maximum of the density on a bond between two like atoms of a non-metal or metalloid to those atoms.", "Electrons between the atoms, as in an electride, count as an atom's unless the density has a maximum there.", "The values leave out spin–orbit coupling."], "values": {"mean_charges_e": {"Au": -0.18, "Zn": 0.73}, "mean_basin_volumes_Å3": {"Au": 18.2, "Zn": 11.5}}, "structure": {"cell": {"a": 6.495, "c": 3.998}, "sites": [["Au", "8h", 0.2057, 0.4002, 0], ["Zn", "2a", 0, 0, 0]], "relaxed_in": "r²SCAN", "starting_structure": "a guess, made by putting other elements into a known structure and scaling its cell"}, "ground_state": {"method": "r²SCAN", "program": "our DFT code", "energy_above_hull_meV_per_atom": 25, "magnetic_order": "none"}, "run_times": {"this_property": ["Our DFT code, r²SCAN single point with Bader charges (5 atoms, 1,215 k-points): 25 s on 4 vCPUs (Intel Xeon)."]}}